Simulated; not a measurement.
{"formula": "MoNi9Si2", "space_group": "P4/mmm", "property": "orbital make-up of the electronic states", "method": {"name": "r²SCAN, with Löwdin's projections of the states", "program": "our DFT code", "known_error": "In our tests on 61 crystals, our DFT code and VASP agreed within 0.05 eV on a centre and 1 point on a share nine times in ten, but another choice of orbitals often changes a share by 10 to 60% of itself, and typically moves a centre by 0.1 eV, or by 0.3 for an early metal's d and 0.7 for a metal's p."}, "notes": ["Our DFT code projects the states on free atoms' orbitals, made orthogonal by Löwdin's method, and our own script averages over energy, so counts and shares are approximate.", "A shell's centre is the mean energy of the middle 80% of its filled states, over all its element's atoms, and its marks are the means around their 10% and 90% points. Its count includes its share of the bonds, so a formally empty shell has one too.", "Energies are from the Fermi level, and states are counted down to −12 eV, or −17 for Mo 4d and Si 3p. A shell may have gaps between its marks, so its centre is a mean and needn't be a level. Weight in a distant band can pull a mark far out, and the centre too.", "Densities of states are of both spins, and are converged to about 5%, except beside narrow peaks and in dips. Those at the Fermi level are averaged over about 0.1 eV, so beside a steep edge they take in its tail.", "The rest of the states lies in shells that aren't named, such as most elements' outer s, or in no orbital, as between the atoms. Most metals' empty p shells aren't projected on, so their neighbours' counts and shares take in part of that weight."], "values": {"filled_shells": {"Mo 4d": {"electrons_per_atom": 5.4, "centre_eV": -3.9, "lower_mark_eV": -5.9, "upper_mark_eV": -1.0}, "Ni 3d": {"electrons_per_atom": 8.8, "centre_eV": -2.51, "lower_mark_eV": -4.6, "upper_mark_eV": -1.0}, "Si 3p": {"electrons_per_atom": 3.1, "centre_eV": -5.28, "lower_mark_eV": -7.8, "upper_mark_eV": -2.2}}, "states_at_the_fermi_level_per_eV_per_atom": 0.7, "mean_states_per_eV_per_atom_in_ranges_from_the_fermi_level": {"−1.5 to 0 eV": 1.11, "−0.3 to 0 eV": 0.45, "0 to 0.3 eV": 0.99, "0 to 1.5 eV": 0.68}, "shares_at_the_fermi_level_percent": {"Ni 3d": 64, "Mo 4d": 24, "Si 3p": 9, "the rest": 4}, "states_at_the_fermi_level_per_eV_per_atom_of_its_element": {"Mo 4d": 1.99, "Ni 3d": 0.6, "Si 3p": 0.36}}, "structure": {"cell": {"a": 3.515, "c": 10.511}, "sites": [["Mo", "1a", 0, 0, 0], ["Ni", "1c", 0.5, 0.5, 0], ["Ni", "2e", 0, 0.5, 0.5], ["Ni", "2h", 0.5, 0.5, 0.3362], ["Ni", "4i", 0, 0.5, 0.1731], ["Si", "2g", 0, 0, 0.3408]], "relaxed_in": "r²SCAN", "starting_structure": "a guess, made by putting other elements into a structure that a learned potential had relaxed, and scaling its cell"}, "ground_state": {"method": "r²SCAN", "program": "our DFT code", "energy_above_hull_meV_per_atom": 50, "magnetic_order": "none"}, "notes_on_the_results": {"notes": ["Within 1.5 eV of the Fermi level the density of states, per eV and atom and averaged over about 0.1 eV, is highest (2.45) at the lower end of that range. Within 1.5 eV of the Fermi level it is lowest (0.31) at −0.25 eV."]}, "run_times": {"this_property": ["Our DFT code, r²SCAN single point with density of states (12 atoms, 400 k-points, 2,527-point k-mesh for the density of states): 14 s on 16 vCPUs (AMD EPYC)."]}}